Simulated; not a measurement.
{"material": "Pnma NiGe(001) on Cmc2₁ Bi₂SiO₅(100)", "family": "metals on semiconductors and insulators", "design": {"substrate": "Bi2SiO5", "film": "NiGe", "fit": 1}, "method": "One abrupt interface between two stoichiometric slabs in vacuum, at 0 K, with the film strained to the substrate. Indices are on the axes of each space group's standard setting. Each crystal was relaxed beforehand in r²SCAN+rVV10 in VASP. The learned potential PET-MAD ranked its faces and endings, and with D3 chose the arrangement, and but for magnetic metals and some other magnets set the film's thinning and inner displacements and each slab's far face, which DFT holds as they are. r²SCAN+rVV10 in our DFT code (PAW, 480 eV, dipole correction) relaxed up to 6 Å on each side of the interface, and the same atoms of each slab alone, for up to three pairs of endings. The values are those of the pair with the highest work of separation less the cost of its two cuts, which is the potential's less what the bare slabs gain in DFT. Band edges are those of the unstrained bulk crystals in HSE06, plus any spin–orbit shift, lined up by the atoms' potentials in each slab's middle, and followed to the interface along any field there. The spin–orbit shifts of Bi₂SiO₅ are HSE06's own, on that build. They're how far the whole zone's edges move, against the mean potential, when the coupling is turned on.", "check_against_measurements": {"summary": "The barriers were compared with published measurements on 249 pairs, whatever face was measured and with a pair's two barriers related by its measured gap, and were 0.45 eV off for electrons and 0.53 for holes (root mean square), with the largest misses on wide gaps. Their differences between two substrates under one metal beat predicting none, though for electrons only narrowly without the gaps of over 5 eV, but those between two metals on one substrate didn't: they were 0.44 eV off against 0.38, though 70% of those measured at 0.2 eV or more had the right sign. The works were compared with those of 62 pairs, mostly from liquid drops on ceramics or glass and then raised by 28% (the median by which the solid metals' calculated surface energies exceed their liquids' measured surface tensions), and were 0.76 J/m² too high on average, most of all on nitrides, SiC and diamond, and their differences were worse than predicting none (1.04 against 0.54 J/m²). The dipole is unchecked. Where two metals' barriers were calculated to differ by 0.65 eV or more, the measured difference was typically a third of that, so a ranking of metals is the calculation's, and may not hold in real contacts. The 25 electron barriers that were calculated at 0.6 eV or less, with 1.5 eV or more for holes, were 0.5 eV too low on average. About a fifth of the library was added after this comparison: most of its magnets, ordered alloys and semimetals, every crystal of over 24 atoms, and those with Pr, Nd or a noble gas. Eleven electron barriers with those metals, seven of them Cr's, were then 0.77 eV off, or 0.43 without Cr on BN, which was 2.2 eV too low. Three more were stopped unfinished.", "properties": {"electron barrier": {"bar": "missed, with an error in a change of substrate of 0.63 eV, against a bar of 0.40 and 1.31 for predicting no change", "least_change_taken_as_resolved": "0.65 eV"}, "hole barrier": {"bar": "missed, with an error in a change of substrate of 0.80 eV, against a bar of 0.40 and 1.71 for predicting no change", "least_change_taken_as_resolved": "0.8 eV"}}, "failed": {"a barrier's change between two metals on one substrate": "an error of 0.44 eV, against a bar of 0.40 and 0.38 for predicting no change", "work of separation": "an error in a change of 1.04 J/m², against a bar of 0.45 and 0.54 for predicting no change"}}, "known_limit": "Against measurements of liquid metals on crystals with a gap, this method's works of separation did worse than predicting no change. They are those of ideal, clean faces, and can be many times the measured ones, above all on diamond, SiC and nitrides. Our DFT code often warns that a k-mesh, which is shifted off Γ, lacks the crystal's symmetry. For 107 bulk crystals with that warning, the HSE06 gaps were within 0.1 eV of VASP's. Its effect on the slabs is untested.", "warnings": ["Nothing tests how far the two crystals would react in time, or whether this interface could be grown. Other faces, endings or oxygen contents can give very different values."], "caution": "Some of these results are doubtful; see the notes after them.", "substrate": {"formula": "Bi2SiO5", "space_group": "Cmc2_1", "lattice_lengths_A": [15.134, 5.467, 5.31], "face": "(100)", "cells_in_the_ending": 1, "outer_planes_before_relaxing": "O₂, Bi₂ at 1.3 Å, O₂ at 2.4 Å (the cut goes through a plane of O₄, and leaves it partly filled, with O₂)", "on_the_relaxed_bare_face": "each element's outermost atom lies at a depth of 0.0 Å for O, 0.2 Å for Bi and 3.7 Å for Si", "hse06_gap_eV": 3.65, "r2scan_rvv10_gap_without_spin_orbit_coupling_eV": 3.26, "spin_orbit_coupling_included": true, "bare_ionisation_energy_eV": null, "bare_electron_affinity_eV": null}, "film": {"formula": "NiGe", "space_group": "Pnma", "lattice_lengths_A": [5.315, 3.426, 5.777], "face": "(001)", "cells_in_the_ending": 1, "outer_planes_before_relaxing": "Ge, Ni at 0.6 Å, Ni at 1.3 Å, Ge at 1.9 Å", "on_the_relaxed_bare_face": "each element's outermost atom lies at a depth of 0.0 Å for Ge and 0.5 Å for Ni", "note": "The lattice lengths are the unstrained crystal's, and the bare levels the strained film's.", "bare_work_function_eV": 4.41}, "fit": "3 cells of NiGe(001) on 2 of Bi₂SiO₅(100), with [100] along [010], in 58.1 Å² and 144 atoms; the film is strained by +3.3% and +2.9% in the plane and −3.8% along its normal", "values": {"electron_barrier_eV": 1.21, "hole_barrier_eV": 2.44, "work_of_separation_J_per_m2": null, "shortest_distance_across_A": 1.85, "interface_dipole_eV": null}, "standard_errors": {}, "definitions": {"electron_barrier_eV": "The substrate's conduction edge less the Fermi level.", "hole_barrier_eV": "The Fermi level less the substrate's valence edge.", "work_of_separation_J_per_m2": "The energy to part the interface into two relaxed slabs, with the film still strained.", "shortest_distance_across_A": "The shortest distance between an atom of the substrate and one of the film.", "interface_dipole_eV": "How far joining raises the film's levels against the substrate's, from where a common vacuum level puts them."}, "search": ["Bi₂SiO₅ ends, before relaxing and in one cell of its face, in O₂, Bi₂ at 1.3 Å, O₂ at 2.4 Å (the cut goes through a plane of O₄, and leaves it partly filled, with O₂)", "NiGe ends, before relaxing and in one cell of its face, in Ge, Ni at 0.6 Å, Ni at 1.3 Å, Ge at 1.9 Å"], "other_endings": [], "bonding": "shortest distance across 1.85 Å (Ge–O, the film's atom first); contacts within 1.17 times their covalent radii and 0.7 Å of both atoms' shortest: Ge–O 5.2 per nm² at 1.85–1.89 Å, Ni–O 1.7 per nm² at 2.09 Å, Ni–Bi 3.4 per nm² at 2.61–2.64 Å", "structure": {"cell_A": [[0.0, 5.467, 0.0], [-10.62, 0.0, 0.0], [0.0, 0.0, 48.0]], "symbols": "O O Bi Bi O O Si Si O O O O Bi Bi O O O O Bi Bi O O Si Si O O O O Bi Bi O O O O Bi Bi O O Si Si O O O O Bi Bi O O O O Bi Bi O O Si Si O O O O Bi Bi O O O O Bi Bi O O Si Si O O O O Bi Bi O O O O Bi Bi O O Si Si O O O O Bi Bi O O Ge Ni Ni Ge Ge Ni Ni Ge Ge Ni Ni Ge Ge Ni Ni Ge Ge Ni Ni Ge Ge Ni Ni Ge Ge Ni Ni Ge Ge Ni Ni Ge Ge Ni Ni Ge Ge Ni Ni Ge Ge Ni Ni Ge Ge Ni Ni Ge", "substrate_atoms": 96, "positions_from_the_learned_potential_A": [[-3.63, 4.93, 7.09], [-0.98, 0.54, 7.09], [-5.39, 4.47, 8.08], [-2.73, 1.0, 8.08], [-2.16, 4.85, 9.52], [-4.81, 0.62, 9.52], [-5.04, 1.76, 10.63], [-2.39, 3.71, 10.64], [-1.17, 2.57, 10.42], [-3.83, 2.9, 10.42], [-4.97, 1.19, 12.14], [-2.32, 4.29, 12.14], [-2.63, 1.21, 13.15], [-5.29, 4.26, 13.15], [-1.2, 0.05, 14.44], [-3.86, 5.41, 14.44], [-3.86, 2.68, 14.45], [-1.2, 2.79, 14.45], [-5.29, 1.52, 15.73], [-2.63, 3.94, 15.73], [-2.26, 1.78, 16.84], [-4.92, 3.68, 16.84], [-5.03, 4.49, 18.23], [-2.37, 0.98, 18.23], [-1.13, 5.34, 18.23], [-3.79, 0.13, 18.23], [-4.92, 3.68, 19.62], [-2.26, 1.78, 19.62], [-2.63, 3.94, 20.72], [-5.29, 1.52, 20.72], [-1.2, 2.79, 22.0], [-3.86, 2.68, 22.0], [-3.86, 5.41, 22.02], [-1.2, 0.05, 22.02], [-5.29, 4.26, 23.3], [-2.63, 1.21, 23.3], [-2.31, 4.2, 24.44], [-4.93, 1.1, 24.24], [-5.04, 1.65, 25.75], [-2.36, 3.51, 25.9], [-1.08, 2.48, 26.09], [-3.74, 2.6, 26.07], [-5.18, 0.5, 26.87], [-2.27, 4.54, 27.14], [-3.49, 0.17, 28.44], [-5.98, 3.52, 29.35], [-1.45, 0.43, 29.54], [-3.85, 3.74, 29.58], [-8.94, 4.93, 7.09], [-6.29, 0.54, 7.09], [-0.08, 4.47, 8.08], [-8.04, 1.0, 8.08], [-7.47, 4.85, 9.52], [-10.12, 0.62, 9.52], [-10.35, 1.76, 10.63], [-7.7, 3.71, 10.64], [-6.48, 2.57, 10.42], [-9.14, 2.9, 10.42], [-10.28, 1.19, 12.14], [-7.63, 4.29, 12.14], [-7.94, 1.21, 13.15], [-10.6, 4.26, 13.15], [-6.51, 0.05, 14.44], [-9.17, 5.41, 14.44], [-9.17, 2.68, 14.45], [-6.51, 2.79, 14.45], [-10.6, 1.52, 15.73], [-7.94, 3.94, 15.73], [-7.57, 1.78, 16.84], [-10.23, 3.68, 16.84], [-10.34, 4.49, 18.23], [-7.68, 0.98, 18.23], [-6.44, 5.34, 18.23], [-9.1, 0.13, 18.23], [-10.23, 3.68, 19.62], [-7.57, 1.78, 19.62], [-7.94, 3.94, 20.72], [-10.6, 1.52, 20.72], [-6.51, 2.79, 22.0], [-9.17, 2.68, 22.0], [-9.17, 5.41, 22.02], [-6.51, 0.05, 22.02], [-10.6, 4.26, 23.3], [-7.94, 1.21, 23.3], [-7.45, 4.67, 24.62], [-10.34, 1.0, 24.34], [-10.29, 1.73, 25.77], [-7.67, 3.66, 25.83], [-6.44, 2.56, 25.85], [-9.08, 2.86, 25.62], [-9.82, 0.78, 26.99], [-7.74, 4.27, 27.35], [-7.84, 0.84, 27.83], [-10.62, 4.34, 29.39], [-5.93, 0.24, 29.54], [-8.93, 0.28, 29.62], [-0.05, 4.74, 40.91], [-1.82, 3.25, 40.46], [-1.82, 0.41, 39.9], [-0.05, 2.02, 39.5], [-1.82, 4.18, 38.27], [-0.05, 0.34, 37.84], [-0.05, 3.04, 37.16], [-1.82, 1.39, 36.62], [-0.09, 4.75, 35.57], [-1.84, 3.1, 35.0], [-1.84, 0.35, 34.35], [-0.05, 2.0, 33.9], [-1.85, 4.14, 32.68], [-10.6, 0.26, 32.37], [-0.04, 2.97, 31.61], [-1.71, 1.37, 31.13], [-3.59, 4.74, 40.91], [-5.36, 3.25, 40.46], [-5.36, 0.41, 39.9], [-3.59, 2.02, 39.5], [-5.36, 4.18, 38.27], [-3.59, 0.34, 37.84], [-3.59, 3.04, 37.16], [-5.36, 1.39, 36.62], [-3.58, 4.75, 35.57], [-5.33, 3.11, 35.02], [-5.32, 0.36, 34.38], [-3.58, 2.05, 33.77], [-5.33, 4.13, 32.73], [-3.57, 0.32, 32.25], [-3.6, 2.97, 31.46], [-5.5, 1.09, 31.17], [-7.13, 4.74, 40.91], [-8.9, 3.25, 40.46], [-8.9, 0.41, 39.9], [-7.13, 2.02, 39.5], [-8.9, 4.18, 38.27], [-7.13, 0.34, 37.84], [-7.13, 3.04, 37.16], [-8.9, 1.39, 36.62], [-7.11, 4.76, 35.56], [-8.91, 3.12, 35.06], [-8.92, 0.33, 34.43], [-7.14, 2.01, 33.95], [-8.87, 4.06, 32.76], [-7.22, 0.25, 32.5], [-7.03, 2.86, 31.64], [-8.88, 1.37, 31.18]], "relaxed_positions_A": [[-3.63, 4.93, 7.09], [-0.98, 0.54, 7.09], [-5.39, 4.47, 8.08], [-2.73, 1.0, 8.08], [-2.16, 4.85, 9.52], [-4.81, 0.62, 9.52], [-5.04, 1.76, 10.63], [-2.39, 3.71, 10.64], [-1.17, 2.57, 10.42], [-3.83, 2.9, 10.42], [-4.97, 1.19, 12.14], [-2.32, 4.29, 12.14], [-2.63, 1.21, 13.15], [-5.29, 4.26, 13.15], [-1.2, 0.05, 14.44], [-3.86, 5.41, 14.44], [-3.86, 2.68, 14.45], [-1.2, 2.79, 14.45], [-5.29, 1.52, 15.73], [-2.63, 3.94, 15.73], [-2.26, 1.78, 16.84], [-4.92, 3.68, 16.84], [-5.03, 4.49, 18.23], [-2.37, 0.98, 18.23], [-1.13, 5.34, 18.23], [-3.79, 0.13, 18.23], [-4.92, 3.68, 19.62], [-2.26, 1.78, 19.62], [-2.63, 3.94, 20.72], [-5.29, 1.52, 20.72], [-1.2, 2.79, 22.0], [-3.86, 2.68, 22.0], [-3.86, 5.41, 22.02], [-1.2, 0.05, 22.02], [-5.29, 4.26, 23.3], [-2.63, 1.21, 23.3], [-2.33, 4.26, 24.42], [-4.95, 1.09, 24.23], [-5.06, 1.66, 25.74], [-2.39, 3.54, 25.87], [-1.1, 2.51, 26.0], [-3.76, 2.63, 26.01], [-5.18, 0.52, 26.87], [-2.3, 4.54, 27.13], [-3.5, 0.17, 28.45], [-6.0, 3.54, 29.33], [-1.43, 0.39, 29.55], [-3.87, 3.75, 29.57], [-8.94, 4.93, 7.09], [-6.29, 0.54, 7.09], [-0.08, 4.47, 8.08], [-8.04, 1.0, 8.08], [-7.47, 4.85, 9.52], [-10.12, 0.62, 9.52], [-10.35, 1.76, 10.63], [-7.7, 3.71, 10.64], [-6.48, 2.57, 10.42], [-9.14, 2.9, 10.42], [-10.28, 1.19, 12.14], [-7.63, 4.29, 12.14], [-7.94, 1.21, 13.15], [-10.6, 4.26, 13.15], [-6.51, 0.05, 14.44], [-9.17, 5.41, 14.44], [-9.17, 2.68, 14.45], [-6.51, 2.79, 14.45], [-10.6, 1.52, 15.73], [-7.94, 3.94, 15.73], [-7.57, 1.78, 16.84], [-10.23, 3.68, 16.84], [-10.34, 4.49, 18.23], [-7.68, 0.98, 18.23], [-6.44, 5.34, 18.23], [-9.1, 0.13, 18.23], [-10.23, 3.68, 19.62], [-7.57, 1.78, 19.62], [-7.94, 3.94, 20.72], [-10.6, 1.52, 20.72], [-6.51, 2.79, 22.0], [-9.17, 2.68, 22.0], [-9.17, 5.41, 22.02], [-6.51, 0.05, 22.02], [-10.6, 4.26, 23.3], [-7.94, 1.21, 23.3], [-7.46, 4.67, 24.57], [-10.32, 0.99, 24.34], [-10.3, 1.75, 25.76], [-7.68, 3.68, 25.81], [-6.46, 2.57, 25.83], [-9.09, 2.88, 25.58], [-9.85, 0.86, 27.02], [-7.77, 4.31, 27.31], [-7.86, 0.86, 27.84], [-10.62, 4.26, 29.32], [-5.92, 0.27, 29.52], [-8.94, 0.26, 29.6], [-0.04, 4.73, 40.92], [-1.81, 3.24, 40.47], [-1.81, 0.4, 39.92], [-0.04, 2.01, 39.52], [-1.81, 4.17, 38.29], [-0.04, 0.33, 37.86], [-0.04, 3.03, 37.18], [-1.81, 1.38, 36.64], [-0.07, 4.74, 35.59], [-1.84, 3.08, 35.01], [-1.8, 0.34, 34.37], [-0.03, 2.02, 33.89], [-1.81, 4.14, 32.69], [-10.54, 0.26, 32.39], [-0.04, 2.96, 31.61], [-1.68, 1.31, 31.14], [-3.58, 4.73, 40.92], [-5.35, 3.24, 40.47], [-5.35, 0.4, 39.92], [-3.58, 2.01, 39.52], [-5.35, 4.17, 38.29], [-3.58, 0.33, 37.86], [-3.58, 3.03, 37.18], [-5.35, 1.38, 36.64], [-3.57, 4.75, 35.58], [-5.31, 3.08, 35.01], [-5.34, 0.34, 34.41], [-3.57, 2.02, 33.76], [-5.32, 4.13, 32.72], [-3.55, 0.29, 32.23], [-3.54, 2.98, 31.48], [-5.52, 1.04, 31.18], [-7.12, 4.73, 40.92], [-8.89, 3.24, 40.47], [-8.89, 0.4, 39.92], [-7.12, 2.01, 39.52], [-8.89, 4.17, 38.29], [-7.12, 0.33, 37.86], [-7.12, 3.03, 37.18], [-8.89, 1.38, 36.64], [-7.1, 4.74, 35.59], [-8.89, 3.11, 35.09], [-8.91, 0.32, 34.46], [-7.13, 2.0, 33.93], [-8.87, 4.01, 32.78], [-7.26, 0.23, 32.48], [-7.02, 2.84, 31.63], [-8.87, 1.38, 31.12]], "largest_force_eV_per_A": 0.066}, "notes_on_the_results": {"warnings": ["Bi₂SiO₅'s bare levels, and so the dipole, are those of its partly filled plane, and may be far from a real surface's. So may the line-up, where the crystals hardly bond.", "The joined cell has rearranged, moving an atom of O in Bi₂SiO₅ by 1.7 Å, and another search could end elsewhere.", "Alone, the slab of Bi₂SiO₅ has rearranged, moving an atom of O by 1.8 Å. Its bare levels are that slab's, and the work is measured against it.", "The comparison with measurements had no search of the whole zone, and took every spin–orbit shift from r²SCAN, so it doesn't test how the edges of Bi₂SiO₅ are found here."], "why_null": "Values of bare_ionisation_energy_eV, bare_electron_affinity_eV, work_of_separation_J_per_m2 and interface_dipole_eV that aren't known to be sound are left out."}, "run_times": ["structure search with the learned potential PET-MAD and D3 (144 atoms): 328 s on 16 vCPUs (Intel Xeon).", "r²SCAN+rVV10 potentials and edges of a bulk crystal in our DFT code (16 atoms): 6 s on 16 vCPUs (AMD EPYC).", "HSE06 band edges of a bulk crystal in our DFT code (16 atoms): 21 s on 16 vCPUs (AMD EPYC).", "r²SCAN+rVV10 relaxation of a slab in our DFT code, 3 runs (48 to 144 atoms): 124 to 861 s each on 16 vCPUs (Intel Xeon).", "r²SCAN+rVV10 single point of a slab in our DFT code (144 atoms): 292 s on 60 vCPUs (AMD EPYC).", "r²SCAN+rVV10 single point of a slab in our DFT code, 2 runs (48 to 96 atoms): 102 to 191 s each on 16 vCPUs (Intel Xeon).", "HSE06 band edges of Bi₂SiO₅, at listed points and over the zone, in our DFT code (16 atoms): 19 s on 16 vCPUs (AMD EPYC).", "HSE06 band edges of Bi₂SiO₅ over the zone, without and with spin–orbit coupling, each started from r²SCAN, in our DFT code (16 atoms): 125 s on 16 vCPUs (Intel Xeon)."]}